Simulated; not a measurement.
{"formula": "SrB2Se6", "space_group": "Cmc2_1", "property": "band gap", "method": {"name": "HSE06, without phonons or spin–orbit coupling, but for the values that name the coupling", "program": "dft", "known_error": "In our tests on 150 semiconductors to which it gave 1 to 4 eV, HSE06 missed the measured gap by 0.3 eV on average, and was up to about 1 eV too narrow in ionic ones."}, "notes": ["HSE06's band edges were sought on its k-mesh, at points where the ground state's bands lie at or near their edges, and where its own levels pointed to a narrower gap. So a place that symmetry doesn't fix is usually taken from those bands, and is only rough.", "Coordinates of k are in the reciprocal axes of the conventional cell."], "caution": "The crystal's structure or ground state is in some doubt; see the notes after the results.", "values": {"band_gap_eV": 2.68, "gap_type": "indirect", "valence_top_at": "near k = (0.11, 0.4, 0)", "conduction_bottom_at": "Γ", "least_direct_gap_eV": 2.79, "least_direct_gap_at": "Γ", "band_gap_with_spin_orbit_eV": 2.65}, "structure": {"cell": {"a": 12.31, "b": 6.878, "c": 10.429}, "sites": [["Sr", "4a", 0, 0.2133, 0], ["B", "8b", 0.1074, 0.2818, 0.4418], ["Se", "4a", 0, 0.1561, 0.3109], ["Se", "4a", 0, 0.3477, 0.5905], ["Se", "8b", 0.1776, 0.4858, 0.8547], ["Se", "8b", 0.2071, 0.0924, 0.531]], "relaxed_in": "r²SCAN+rVV10", "starting_structure": "a guess, made by putting other elements into another crystal's structure, and relaxing or resizing it with learned potentials"}, "ground_state": {"method": "r²SCAN+rVV10", "program": "dft", "energy_above_hull_meV_per_atom": 17, "band_gap_eV": 2.0, "magnetic_order": "none"}, "notes_on_the_results": {"notes": ["The gap with spin–orbit coupling is HSE06's, less the 0.03 eV that the coupling takes from the gap in r²SCAN on this structure.", "The remaining notes are on the crystal's structure and ground state.", "Learned potentials relaxed some other structures of this formula and put them higher, and DFT didn't calculate them, so one may still be lower."]}, "run_times": {"this_property": ["HSE06 single point with band energies (18 atoms, 32 k-points, bands at 2 k-points): 74 s on 16 vCPUs (AMD EPYC).", "r²SCAN single point, 2 runs (18 atoms): 17 s (24 k-points) and 46 s (108 k-points) on 4 vCPUs (AMD EPYC).", "r²SCAN single point with band energies (18 atoms, 24 k-points, bands at 45 k-points): 18 s on 16 vCPUs (AMD EPYC).", "r²SCAN single point with band energies (18 atoms, 24 k-points, bands at 21 k-points): 41 s on 4 vCPUs (AMD EPYC).", "r²SCAN+SOC single point with band energies (18 atoms, 24 k-points, with a search for the band edges over many further k-points): 2.1 min on 16 vCPUs (AMD EPYC).", "Together these used 66 vCPU-minutes.", "Of these, the runs added for a study of the band edges with spin–orbit coupling (methods run: r²SCAN, r²SCAN+SOC) used 46 vCPU-minutes.", "A calculation may also rest on runs that weren't added for it."]}}